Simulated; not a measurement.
{"series": "Single impacts of H on a free monolayer of h-BN, along the normal, aimed at a point 0.1 Å from the highest B atom", "what_changes": "the impact's energy", "about": "These values are gathered from the members' own records, and the series may have further members that aren't given here. A pair of members is compared in the methods that have both. The methods disagree on it if two put it in opposite orders, each by more than any stated margin, and it's otherwise too close to tell if one is within that margin. Signs are counted likewise. A percentage is null where the mean size is within the margin. Agreement between methods doesn't show that they're right.", "quantities": [{"quantity": "the share of its energy that the projectile takes away, in %", "methods_and_checks": ["Each value is from one trajectory of a neutral atom into a slab at rest, by Born–Oppenheimer dynamics in VASP in the functional that is named. It hasn't been checked against measurements. The periodic cells are small, which can change what leaves and the damage. Such cells were tested against much larger ones with Ar, on a learned potential. Where either cell lost an atom off its top, both lost as many in about 70%. The counts of broken bonds differed by 28% of their mean. Bonds are judged by distance."], "members": [{"member": "5 eV", "note": "In r²SCAN: The H is reflected, and keeps 4.27 eV (85.4% of its energy). Nothing else leaves within 77 fs. No bond is left broken or new.", "r²SCAN": 85.4}, {"member": "25 eV", "note": "In r²SCAN: The H is reflected, and keeps 18.98 eV (75.9% of its energy). Nothing else leaves within 142 fs. No bond is left broken or new.", "r²SCAN": 75.9}]}, {"quantity": "the projectile's greatest depth beneath the host's highest atom, in Å", "methods_and_checks": ["Each value is from one trajectory of a neutral atom into a slab at rest, by Born–Oppenheimer dynamics in VASP in the functional that is named. It hasn't been checked against measurements."], "members": [{"member": "5 eV", "r²SCAN": -0.82}, {"member": "25 eV", "r²SCAN": -0.51}]}, {"quantity": "the greatest kinetic energy of any of the slab's atoms, in eV", "methods_and_checks": ["Each value is from one trajectory of a neutral atom into a slab at rest, by Born–Oppenheimer dynamics in VASP in the functional that is named. It hasn't been checked against measurements."], "members": [{"member": "5 eV", "r²SCAN": 0.55}, {"member": "25 eV", "r²SCAN": 5.87}]}, {"quantity": "the potential energy at the step with the greatest force on the projectile, in eV", "methods_and_checks": ["Single points in VASP on structures from one r²SCAN trajectory for each member, counted from the slab at rest and the projectile far away. All the methods share those structures, and what an impact leaves is partly chance, so their agreement doesn't make a jump between members a trend. No such energy has been checked against a measurement."], "members": [{"member": "5 eV", "r²SCAN": 4.79, "r²SCAN+rVV10": 4.77, "PBEsol": 4.53, "RPBE": 4.84}, {"member": "25 eV", "r²SCAN": 22.78, "r²SCAN+rVV10": 22.76, "PBEsol": 22.48, "RPBE": 22.8}], "agreement": {"margin": 0.2, "all methods": {"on_each_member's_sign": {"agree": 2, "disagree": 0}, "on_each_pair's_order": {"agree": 1, "disagree": 0}}, "r²SCAN+rVV10 against r²SCAN": {"on_each_member's_sign": {"agree": 2, "disagree": 0}, "on_each_pair's_order": {"agree": 1, "disagree": 0}, "mean_difference": -0.02, "mean_absolute_difference_as_percent_of_the_mean_size": 0.1, "mean_absolute_difference_in_changes_between_members_as_percent_of_their_mean_size": 0.0}, "PBEsol against r²SCAN": {"on_each_member's_sign": {"agree": 2, "disagree": 0}, "on_each_pair's_order": {"agree": 1, "disagree": 0}, "mean_difference": -0.28, "mean_absolute_difference_as_percent_of_the_mean_size": 2.0, "mean_absolute_difference_in_changes_between_members_as_percent_of_their_mean_size": 0.2}, "RPBE against r²SCAN": {"on_each_member's_sign": {"agree": 2, "disagree": 0}, "on_each_pair's_order": {"agree": 1, "disagree": 0}, "mean_difference": 0.035, "mean_absolute_difference_as_percent_of_the_mean_size": 0.3, "mean_absolute_difference_in_changes_between_members_as_percent_of_their_mean_size": 0.2}}}]}